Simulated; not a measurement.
{"series": "Pairs of S on a site of O with a defect on a site of Ga in β-Ga2O3, at the charge +3", "what_changes": "the partner", "about": "These values are gathered from the members' own records, and the series may have further members that aren't given here. A pair of members is compared in the methods that have both. The methods disagree on it if two put it in opposite orders, each by more than any stated margin, and it's otherwise too close to tell if one is within that margin. Signs are counted likewise. A percentage is null where the mean size is within the margin. Agreement between methods doesn't show that they're right.", "quantities": [{"quantity": "the relaxation volume with the Fermi level tied to the conduction band's edge, in Å³", "methods_and_checks": ["Plane-wave PAW DFT, from supercells' stresses, with each method on its own lattice. Against measurements, and as a share of their mean size, HSE06 missed the volumes of 12 dopants in Si, Ge, GaAs and diamond by 20% on average, the pressure shifts of 16 levels in Si, Ge, GaAs and InP by 19%, and the traceless dipoles of 6 defects in Si and diamond by 26%, with every clear sign right. Most of those levels' shifts are largely the band's own. No other host was checked, and so no oxide or nitride."], "members": [{"member": "Be on a site of Ga", "HSE06": 32.5, "DD-r²SCAN": 31.3, "r²SCAN": 30.9}, {"member": "Mg on a site of Ga", "HSE06": 39.9, "DD-r²SCAN": 38.3, "r²SCAN": 38.4}, {"member": "Zn on a site of Ga", "HSE06": 42.3, "DD-r²SCAN": 40.4, "r²SCAN": 40.2}], "agreement": {"margin": 0.7, "all methods": {"on_each_member's_sign": {"agree": 3, "disagree": 0}, "on_each_pair's_order": {"agree": 3, "disagree": 0}}, "DD-r²SCAN against HSE06": {"on_each_member's_sign": {"agree": 3, "disagree": 0}, "on_each_pair's_order": {"agree": 3, "disagree": 0}, "mean_difference": -1.57, "mean_absolute_difference_as_percent_of_the_mean_size": 4.1, "mean_absolute_difference_in_changes_between_members_as_percent_of_their_mean_size": 7.1}, "r²SCAN against HSE06": {"on_each_member's_sign": {"agree": 3, "disagree": 0}, "on_each_pair's_order": {"agree": 3, "disagree": 0}, "mean_difference": -1.73, "mean_absolute_difference_as_percent_of_the_mean_size": 4.5, "mean_absolute_difference_in_changes_between_members_as_percent_of_their_mean_size": 6.1}}}]}